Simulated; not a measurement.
{"reaction": "TiH2I2 + SiH4 → TiH3I + SiH3I", "what": "Exchange of ligands in the gas: I on Ti changes places with H on the Si of SiH4.", "about": "One reaction of two uncharged molecules in the gas. The first is a precursor for atomic layer or chemical vapour deposition, a fragment of one or the product of its earlier exchanges, and the other a co-reactant, etchant, by-product or radical that it may meet. Such reactions run where doses overlap, and are only analogues of those on a surface. The reaction was listed by rule, so the same pair may react faster in another way, and its molecules may never have been made. Each is taken as a monomer, though some, such as BH3 and many of Al's, dimerise. Formulas show which atoms are joined, and no multiple bonds.", "method": {"program": "PySCF 2.15.1, in Gaussian basis sets with density fitting. Elements beyond Kr have scalar-relativistic core potentials, and lighter ones no relativity.", "search": "The learned potential OrbMol-v2 searched each molecule's shapes, conformers and spins. It sought the path from random guesses with the bonds half made, and by drawing the free molecules together, and followed each saddle down on both sides. Isomers of one complex are taken to interconvert freely.", "structures": "The lowest few forms of each molecule and the lowest path's saddles were relaxed in ωB97X-D3(BJ), in def2-TZVP with def2-SVP on C and H. So were that path's intermediates, and the reactants' complex and the deepest one where the potential binds them by over 34 kJ/mol, in one whole spin. That functional also gave the harmonic vibrations (by finite differences), the dipoles, the Mayer bond orders and the Hirshfeld charges, whose free atoms are spherical, spin-restricted Hartree–Fock ones.", "energies": "Single points on those structures in def2-TZVPD, with no counterpoise correction. ωB97M-V is the main method, and each molecule has the spin that is lowest in it. Open shells are unrestricted, and so is a singlet saddle, pair's complex or molecule with a partly filled d shell, where ωB97X-D3(BJ) finds that lower. Those states were tested for stability only in that functional, from which the others start. The d⁰ molecules of Cr, Ru and Os were tested too, unless a doubt says otherwise, but are taken as open shells only where all four functionals prefer that by 8 kJ/mol or more, since exact exchange favours it. Other singlet molecules are restricted and untested. r²SCAN has no exact exchange, and usually puts barriers too low. Spin–orbit coupling is left out, but for the levels of free O, OH and halogen atoms, which are from separate first-order PBE0 runs in our DFT code.", "CCSD(T)": "On restricted Hartree–Fock orbitals with a frozen core, in def2-TZVPP, plus MP2's change on going to def2-QZVPP. It isn't extrapolated to a complete basis. Transition metals' outer s and p shells, and the d shells of Ga to Br and In to I, are correlated in these valence bases with no counterpoise correction, which overbinds their saddles and complexes (by up to 26 kJ/mol, or 39%, in a few tests in MP2).", "thermal_terms": "Ideal gases at 1 bar, of rigid rotors with unscaled harmonic vibrations, each in one conformer. The entropy of modes under about 100 cm⁻¹ is damped by Grimme's formula. All the methods share these terms.", "rates": "Transition-state theory from the free reactants over each saddle, with Eckart's tunnelling. That is in series with their meeting, as hard spheres 5 Å across, and with the products' parting, by detailed balance with such a meeting (or for a single product, with its falling apart at kT/h). They're forward rates, in the limit of high pressure, with any complex in a steady state. An error of 10 kJ/mol changes one eightfold at 300 °C. The shared entropies' error can be tenfold too, and isn't in the spread."}, "known_errors": ["Against measurements on small molecules, ωB97M-V missed three of our five marks. Its reaction enthalpies are off by 7 kJ/mol on average (8%) in 27 cases with no transition metal, which passed, and by 20 (24%) in 14 with one, which missed. Its 16 rates of abstraction are off threefold on average, which passed. Its 12 other rates are off twentyfold, and their changes between like cases by 106%, which missed. The worst are its only two of transition metals: Ti(NMe2)4 with NH3 is ten million times too slow, for no known reason, and Fe(CO)4 with H2, which changes spin, 20,000 times too fast. Its 20 activation energies are off by 7 kJ/mol (42%), which missed. In that order CCSD(T), which lacks that Ti case, is off by 6%, 16%, elevenfold, eightfold and 21%. Four more cases have no calculated rate. Nearly all the rates are of silanes and germanes, and none is of Mo, W, Ru, Rh or Ir, nor of an exchange between centres, a silylation, an addition to an oxo or a transfer of O.", "In 47 random cases with a rate, most of them small, a separate search from other random starts gave one over ten times higher in 1 (2%), by 300,000 times, and over ten times lower in 2.", "DFT refines only the potential's lowest saddle for a stage, unless that fails. "], "molecules": {"TiH2I2": {"spin": "singlet", "reacting_bonds": ["Ti–I 2.50 Å, order 1.24"], "dipole_D": 0.07, "symmetry_number": 2}, "SiH4": {"spin": "singlet", "reacting_bonds": ["Si–H 1.48 Å, order 0.96"], "charges_e": ["Si +0.29"], "dipole_D": 0.0, "symmetry_number": 12}, "TiH3I": {"spin": "singlet", "reacting_bonds": ["Ti–H 1.68 Å, order 0.97"], "dipole_D": 0.42, "symmetry_number": 3}, "SiH3I": {"spin": "singlet", "reacting_bonds": ["Si–I 2.42 Å, order 1.14"], "charges_e": ["Si +0.28"], "dipole_D": 1.18, "symmetry_number": 3}}, "reaction_enthalpy_at_298_K_kJ_mol": {"ωB97M-V": 111.9, "PW6B95-D3(BJ)": 124.1, "PBE0-D3(BJ)": 121.0, "r²SCAN-D4": 130.5, "CCSD(T)": 135.6, "range": "23.7 kJ/mol, 19% of their mean size", "signs": "agree"}, "of_which_zero_point_kJ_mol": -3.3, "reaction_entropy_at_298_K_J_mol_K": 12.1, "ωB97M-V_reaction_free_energy_at_1_bar_kJ_mol": {"100 °C": 107.0, "200 °C": 105.2, "300 °C": 103.2, "400 °C": 101.1}, "paths": [{"whole_spin": "singlet", "tries": 192, "path": "The lowest that one search found. A lower one may exist.", "another_search": "Those tries were in two searches, and the other's path is 0.9 powers of ten slower at 300 °C in ωB97M-V.", "stages": [{"no_barrier": "On the potential the free products can fall together into the reactants' complex with no barrier. ωB97X-D3(BJ) single points at 21 places on that approach, from +1 to -182 kJ/mol over those molecules in their lowest spins, show none over 4 kJ/mol, though one between two of them wouldn't show, and that functional and basis tend to bind more than ωB97M-V does."}]}], "rates": {"no_saddle": "The methods enter only by the reaction's free energy, so their agreement says nothing of the rate's error.", "°C": [100, 200, 300, 400], "log10_rate_constant_cm3_per_molecule_and_s": {"ωB97M-V": [-24.6, -21.2, -18.9, -17.3], "PW6B95-D3(BJ)": [-26.3, -22.5, -20.0, -18.3], "PBE0-D3(BJ)": [-25.9, -22.2, -19.8, -18.0], "r²SCAN-D4": [-27.2, -23.2, -20.6, -18.8], "CCSD(T)": [-27.9, -23.8, -21.1, -19.2], "range": [3.3, 2.6, 2.2, 1.9]}, "ωB97M-V_log10_chance_per_collision": [-15.2, -11.8, -9.6, -8.1], "ωB97M-V_limited_at_300_°C_by": "the products' parting, so this is only a ceiling, and the need to line up can make the real rate far lower"}, "doubts": ["Some of these results are doubtful; see the notes after them."], "notes_on_the_results": {"doubts": ["In DFT a singlet complex of the two, or a descent from their saddle, relaxed to a form with a new H–H bond, which isn't listed. So the pair may lose H2 instead of giving these products."]}, "run_times": ["search over shapes, conformers and spins, with the learned potential OrbMol-v2, 4 runs (5 atoms): 13 to 18 s each on 4 vCPUs (AMD EPYC, Intel Xeon).", "ωB97X-D3(BJ) relaxations and vibrations, and single points in four functionals, in PySCF (5 atoms): 125 s on 8 vCPUs (AMD EPYC).", "ωB97X-D3(BJ) relaxations and vibrations, and single points in four functionals, in PySCF, 3 runs (5 atoms): 24 to 79 s each on 4 vCPUs (AMD EPYC).", "search for a reaction's path, with the learned potential OrbMol-v2, 2 runs (10 atoms): 213 to 259 s each on 16 vCPUs (AMD EPYC, Intel Xeon).", "ωB97X-D3(BJ) saddle search and vibrations, and single points in four functionals, in PySCF (10 atoms): 858 s on 8 vCPUs (AMD EPYC).", "ωB97X-D3(BJ) relaxation of a complex, in PySCF, 2 runs (10 atoms): 222 to 383 s each on 8 vCPUs (AMD EPYC).", "CCSD(T) in a triple-zeta basis, and MP2 in that and a quadruple-zeta one, in PySCF (10 atoms): 1,363 s on 16 vCPUs (AMD EPYC).", "ωB97X-D3(BJ) single points along a path, in PySCF (10 atoms): 238 s on 8 vCPUs (AMD EPYC).", "CCSD(T) in a triple-zeta basis, and MP2 in that and a quadruple-zeta one, in PySCF (5 atoms): 280 s on 8 vCPUs (Intel Xeon).", "CCSD(T) in a triple-zeta basis, and MP2 in that and a quadruple-zeta one, in PySCF, 3 runs (5 atoms): 38 to 242 s each on 4 vCPUs (AMD EPYC)."]}